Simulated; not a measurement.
{"formula": "La2GeO2S3", "space_group": "Pnma", "property": "elastic stiffness", "method": {"name": "r²SCAN, from the stresses under strains of about 1% with the atoms relaxed, at 0 K", "program": "dft", "known_error": "In our tests of r²SCAN on semiconductors and insulators without moments, the bulk modulus was typically 6% from the measured one (167 crystals), and the shear modulus 4%, mostly too high (57)."}, "notes": ["The constants are the independent ones, in Voigt's notation, with x along a and y in the plane of a and b.", "The first three moduli are a polycrystal's, as Hill's means of Reuss's and Voigt's bounds, and they give the sound speeds and the Debye temperature. The hydrostatic bulk modulus is a single crystal's, in the limit of zero pressure. The minimum conductivity is Cahill's estimate of what vibrations alone would carry in the same solid fully disordered, at high temperature, and isn't the crystal's.", "An elastically stable crystal can still have unstable vibrations.", "The remaining notes are on the crystal's structure and ground state.", "The gap in r²SCAN is typically 20 to 30% too narrow, by our tests."], "structure": {"cell": {"a": 5.839, "b": 18.302, "c": 5.919}, "sites": [["La", "8d", 0.2476, 0.066, 0.0032], ["Ge", "4c", 0.3496, 0.25, 0.4065], ["O", "8d", 0.0012, 0.001, 0.7484], ["S", "4c", 0.2374, 0.25, 0.0401], ["S", "8d", 0.2449, 0.1418, 0.5175]], "relaxed_in": "r²SCAN", "starting_structure": "a guess, made by putting other elements into another crystal's structure, and relaxing or resizing it with learned potentials"}, "values": {"bulk_modulus_GPa": 73.0, "shear_modulus_GPa": 41.3, "young_modulus_GPa": 104, "poisson_ratio": 0.26, "elastically_stable": true, "elastic_constants_GPa": {"C11": 156, "C12": 45.8, "C13": 31.4, "C22": 121, "C23": 46.5, "C33": 133, "C44": 36.2, "C55": 37.0, "C66": 40.7}, "density_g_per_cm3": 5.03, "hydrostatic_bulk_modulus_GPa": 72.8, "bulk_modulus_bounds_GPa": [72.8, 73.1], "shear_modulus_bounds_GPa": [40.8, 41.9], "universal_anisotropy_index": 0.15, "bulk_over_shear_modulus": 1.77, "young_moduli_along_x_y_z_GPa": [137, 96.9, 114], "linear_compressibilities_along_x_y_z_per_TPa": [4.0, 4.87, 4.87], "longitudinal_sound_speed_km_per_s": 5.05, "transverse_sound_speed_km_per_s": 2.87, "mean_sound_speed_km_per_s": 3.19, "debye_temperature_K": 351, "minimum_lattice_thermal_conductivity_W_per_m_K": 0.82}, "ground_state": {"method": "r²SCAN", "program": "dft", "energy_above_hull_meV_per_atom": 0, "magnetic_order": "none"}, "run_times": {"this_property": ["r²SCAN relaxation in a fixed cell for the elastic constants, 7 runs (32 atoms, 32 k-points): from 25 s (3 steps) to 57 s (5 steps) on 16 vCPUs (AMD EPYC), summing to 5.0 min."]}}